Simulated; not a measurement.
{"material": "P-3m1 Ge₂Sb₂Te₅(0001) on R-3m Bi₂Se₃(0001)", "family": "junctions of semiconductors and insulators", "design": {"substrate": "Bi2Se3", "film": "Ge2Sb2Te5", "fit": 1}, "method": "One abrupt interface between two stoichiometric slabs in vacuum, at 0 K, with the film strained to the substrate. Indices are on the axes of each space group's standard setting. Each crystal was relaxed beforehand in r²SCAN+rVV10 in VASP. The learned potential PET-MAD ranked its faces and endings, and with D3 chose the arrangement, and but for magnetic metals and some other magnets set the film's thinning and inner displacements and each slab's far face, which DFT holds as they are. r²SCAN+rVV10 in our DFT code (PAW, 480 eV, dipole correction) relaxed up to 6 Å on each side of the interface, and the same atoms of each slab alone, for up to three pairs of endings. The values are those of the pair with the highest work of separation less the cost of its two cuts, which is the potential's less what the bare slabs gain in DFT. Band edges are those of the unstrained bulk crystals in HSE06, plus any spin–orbit shift, lined up by the atoms' potentials in each slab's middle, and followed to the interface along any field there. The spin–orbit shifts of Bi₂Se₃ and Ge₂Sb₂Te₅ are HSE06's own, on that build. They're how far the whole zone's edges move, against the mean potential, when the coupling is turned on.", "check_against_measurements": {"summary": "The valence offsets were compared with published measurements on 103 pairs, whatever face was measured, and the conduction offsets on 40, many of them derived from measured gaps. They were 0.91 and 0.93 eV off (root mean square). Half of the valence offsets were within 0.38 eV, but 19 missed by over 1 eV, and the worst by 3.9 eV. Sorted afterwards, those with a face that is said to be made neutral by a partly filled plane, or with a warning of a field, did no better than predicting no change, and those with a gap of over 6 eV were about 1.2 eV off. The work and the dipole are unchecked. About a fifth of the library was added after this comparison: most of its magnets, ordered alloys and semimetals, every crystal of over 24 atoms, and those with Pr, Nd or a noble gas.", "properties": {"valence offset": {"bar": "missed, with a mean error in a change of 0.92 eV, against a bar of 0.35 and 1.76 for predicting no change", "least_change_taken_as_resolved": "0.95 eV"}, "conduction offset": {"bar": "missed, with a mean error in a change of 0.70 eV, against a bar of 0.35 and 1.42 for predicting no change", "least_change_taken_as_resolved": "0.95 eV"}}}, "known_limit": "Our DFT code often warns that a k-mesh, which is shifted off Γ, lacks the crystal's symmetry. For 107 bulk crystals with that warning, the HSE06 gaps were within 0.1 eV of VASP's. Its effect on the slabs is untested.", "warnings": ["Ge₂Sb₂Te₅ is a small ordered cell, which stands for a crystal whose mixed atoms are usually disordered. Its gap and band edges may differ from a random one's by a few tenths of an eV.", "Nothing tests how far the two crystals would react in time, or whether this interface could be grown. Other faces, endings or oxygen contents can give very different values."], "caution": "Some of these results are doubtful; see the notes after them.", "substrate": {"formula": "Bi2Se3", "space_group": "R-3m", "lattice_lengths_A": [4.148, 4.148, 29.205], "face": "(0001)", "cells_in_the_ending": 1, "outer_planes_before_relaxing": "Se, Bi at 1.6 Å", "on_the_relaxed_bare_face": "each element's outermost atom lies at a depth of 0.0 Å for Se and 1.5 Å for Bi", "hse06_gap_eV": null, "r2scan_rvv10_gap_without_spin_orbit_coupling_eV": 0.57, "spin_orbit_coupling_included": true, "bare_ionisation_energy_eV": null, "bare_electron_affinity_eV": null}, "film": {"formula": "Ge2Sb2Te5", "space_group": "P-3m1", "lattice_lengths_A": [4.243, 4.243, 17.33], "face": "(0001)", "cells_in_the_ending": 1, "outer_planes_before_relaxing": "Te, Sb at 1.7 Å", "on_the_relaxed_bare_face": "each element's outermost atom lies at a depth of 0.0 Å for Te, 1.7 Å for Sb and 5.5 Å for Ge", "note": "The lattice lengths are the unstrained crystal's, and the bare levels the strained film's.", "hse06_gap_eV": 0.3, "r2scan_rvv10_gap_without_spin_orbit_coupling_eV": 0.37, "spin_orbit_coupling_included": true, "bare_ionisation_energy_eV": 4.53, "bare_electron_affinity_eV": 4.23}, "fit": "1 cell of Ge₂Sb₂Te₅(0001) on 1 of Bi₂Se₃(0001), with [2-1-10] along [1-210], in 14.9 Å² and 33 atoms; the film is strained by −2.3% and −2.3% in the plane and +2.4% along its normal", "values": {"valence_offset_eV": null, "conduction_offset_eV": null, "work_of_separation_J_per_m2": 0.33, "shortest_distance_across_A": 3.77, "interface_dipole_eV": null, "alignment": null}, "standard_errors": {"valence_offset_eV": null, "conduction_offset_eV": null, "interface_dipole_eV": null}, "definitions": {"valence_offset_eV": "The film's valence edge less the substrate's.", "conduction_offset_eV": "The film's conduction edge less the substrate's.", "work_of_separation_J_per_m2": "The energy to part the interface into two relaxed slabs, with the film still strained.", "shortest_distance_across_A": "The shortest distance between an atom of the substrate and one of the film.", "interface_dipole_eV": "How far joining raises the film's levels against the substrate's, from where a common vacuum level puts them.", "standard_errors": "Rough allowances for tied endings, a field in a slab, charge in r²SCAN's bands or a semimetal's gap on the k-mesh. They aren't statistical, and leave out the method's own error."}, "search": ["the learned potential PET-MAD, with D3's dispersion, relaxed 32 placings, and has a work of separation of 0.36 J/m² for this one", "Bi₂Se₃ ends, before relaxing and in one cell of its face, in Se, Bi at 1.6 Å", "Ge₂Sb₂Te₅ ends, before relaxing and in one cell of its face, in Te, Sb at 1.7 Å"], "other_endings": [], "bonding": "shortest distance across 3.77 Å (Te–Se, the film's atom first); contacts within 1.17 times their covalent radii and 0.7 Å of both atoms' shortest: none", "structure": {"cell_A": [[4.148, 0.0, 0.0], [-2.074, 3.592, 0.0], [0.0, 0.0, 76.8]], "symbols": "Se Bi Se Bi Se Se Bi Se Bi Se Se Bi Se Bi Se Te Sb Te Ge Te Ge Te Sb Te Te Sb Te Ge Te Ge Te Sb Te", "substrate_atoms": 15, "positions_from_the_learned_potential_A": [[0.01, 0.01, 7.61], [2.08, 1.2, 9.15], [0.01, 2.4, 11.09], [-0.0, 0.0, 13.01], [2.07, 1.2, 14.57], [-0.0, 2.39, 17.31], [-0.0, 0.0, 18.87], [2.07, 1.2, 20.81], [-0.0, 2.39, 22.74], [0.0, 0.0, 24.3], [2.07, 1.2, 27.05], [-0.0, 2.39, 28.61], [2.07, 3.59, 30.55], [2.06, 1.19, 32.45], [-0.01, 2.39, 34.0], [-0.02, 2.37, 69.19], [2.06, 1.17, 67.44], [2.06, 3.57, 65.37], [-0.02, 2.37, 63.68], [2.05, 1.17, 61.93], [2.05, 3.56, 60.17], [-0.02, 2.37, 58.47], [2.05, 1.17, 56.4], [2.05, 3.57, 54.65], [-0.02, 2.37, 51.46], [2.06, 1.17, 49.71], [2.05, 3.57, 47.64], [-0.02, 2.37, 45.94], [2.05, 1.17, 44.19], [2.05, 3.56, 42.43], [-0.02, 2.37, 40.75], [2.06, 1.18, 38.67], [2.06, 3.57, 36.94]], "relaxed_positions_A": [[0.01, 0.01, 7.61], [2.08, 1.2, 9.15], [0.01, 2.4, 11.09], [0.0, 0.0, 13.01], [2.07, 1.2, 14.57], [0.0, 2.39, 17.31], [0.0, 0.0, 18.87], [2.07, 1.2, 20.81], [0.0, 2.39, 22.74], [0.0, 0.0, 24.3], [2.07, 1.2, 27.05], [0.0, 2.39, 28.61], [2.07, 3.59, 30.54], [2.07, 1.19, 32.46], [-0.0, 2.39, 34.02], [-0.02, 2.38, 69.2], [2.06, 1.18, 67.45], [2.06, 3.58, 65.39], [-0.02, 2.37, 63.7], [2.05, 1.18, 61.94], [2.05, 3.57, 60.18], [-0.02, 2.38, 58.49], [2.05, 1.18, 56.41], [2.05, 3.57, 54.67], [-0.02, 2.38, 51.47], [2.06, 1.18, 49.73], [2.05, 3.57, 47.65], [-0.02, 2.37, 45.96], [2.05, 1.18, 44.2], [2.05, 3.57, 42.44], [-0.01, 2.37, 40.75], [2.05, 1.18, 38.68], [2.06, 3.57, 36.94]], "largest_force_eV_per_A": 0.021}, "notes_on_the_results": {"warnings": ["Over the whole zone, and with spin–orbit coupling, HSE06 leaves Bi₂Se₃ next to no gap, so it has no band edges to line up.", "Spin–orbit coupling may close or invert Ge₂Sb₂Te₅'s gap, so its edges may be out by a few tenths of an eV.", "The comparison with measurements had no search of the whole zone, and took every spin–orbit shift from r²SCAN, so it doesn't test how the edges of Ge₂Sb₂Te₅ are found here."], "why_null": "Values of valence_offset_eV, conduction_offset_eV, interface_dipole_eV, alignment, hse06_gap_eV, bare_ionisation_energy_eV and bare_electron_affinity_eV that aren't known to be sound are left out."}, "run_times": ["structure search with the learned potential PET-MAD and D3 (33 atoms): 78 s on 16 vCPUs (AMD EPYC).", "r²SCAN+rVV10 potentials and edges of a bulk crystal in our DFT code, 2 runs (5 to 9 atoms): 9 to 10 s each on 16 vCPUs (AMD EPYC, Intel Xeon).", "HSE06 band edges of a bulk crystal in our DFT code, 2 runs (5 to 9 atoms): 9 to 17 s each on 16 vCPUs (AMD EPYC).", "r²SCAN+rVV10 relaxation of a slab in our DFT code, 3 runs (15 to 33 atoms): 18 to 103 s each on 16 vCPUs (AMD EPYC, Intel Xeon).", "r²SCAN+rVV10 single point of a slab in our DFT code, 3 runs (15 to 33 atoms): 9 to 51 s each on 16 vCPUs (AMD EPYC).", "HSE06 band edges of Bi₂Se₃, at listed points and over the zone, in our DFT code (5 atoms): 15 s on 16 vCPUs (AMD EPYC).", "HSE06 band edges of Bi₂Se₃ over the zone, without and with spin–orbit coupling, each started from r²SCAN, in our DFT code (5 atoms): 351 s on 16 vCPUs (Intel Xeon).", "HSE06 band edges of Ge₂Sb₂Te₅, at listed points and over the zone, in our DFT code (9 atoms): 21 s on 16 vCPUs (Intel Xeon).", "HSE06 band edges of Ge₂Sb₂Te₅ over the zone, without and with spin–orbit coupling, each started from r²SCAN, in our DFT code (9 atoms): 351 s on 16 vCPUs (Intel Xeon)."]}